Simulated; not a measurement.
{"series": "Adsorption of AsH3 on H-ended (100) faces", "what_changes": "the semiconductor", "about": "These values are gathered from the members' own records, and the series may have further members that aren't given here. A pair of members is compared in the methods that have both. The methods disagree on it if two put it in opposite orders, each by more than any stated margin, and it's otherwise too close to tell if one is within that margin. Signs are counted likewise. A percentage is null where the mean size is within the margin. Agreement between methods doesn't show that they're right.", "quantities": [{"quantity": "adsorption energy, in eV", "methods_and_checks": ["Plane-wave PAW DFT, with one adsorbate in a periodic slab's cell. A learned potential proposed the poses, r²SCAN+rVV10 relaxed the best, and the other functionals took its lowest structure, which they relaxed again on metals and left as it was elsewhere, so another form may be lower in them. Each value is for the lowest structure found in which the adsorbate stays whole, counted from the clean slab and the free adsorbate, and is negative for binding. A member that reacted in every start, or in effect in its lowest structure, is missing. Reactions weren't searched for and no barrier was calculated, so a member with no remark on a lower product may be only metastable too. Members can also differ in their cell, as each one's coverage shows, and unlike surfaces in their slab's thickness and in how fully they're ended."], "members": [{"member": "Si(100)-(2×1), with one H on each dimer atom", "note": "0.8 per nm²; no bond to the surface; its class is unchecked against measurements", "r²SCAN+rVV10": -0.18, "rev-vdW-DF2": -0.19, "RPBE-D3": -0.2, "HSE06-D3": -0.3, "ωB97M-V": -0.24}, {"member": "Si₀.₅Ge₀.₅(100)-(2×1), with one H on each dimer atom", "note": "0.8 per nm²; no bond to the surface; its class is unchecked against measurements", "r²SCAN+rVV10": -0.2, "rev-vdW-DF2": -0.2, "RPBE-D3": -0.22, "HSE06-D3": -0.33, "ωB97M-V": -0.26}, {"member": "Ge(100)-(2×1), with one H on each dimer atom", "note": "0.8 per nm²; no bond to the surface; its class is unchecked against measurements", "r²SCAN+rVV10": -0.21, "rev-vdW-DF2": -0.19, "RPBE-D3": -0.22, "HSE06-D3": -0.33, "ωB97M-V": -0.27}], "agreement": {"margin": 0.05, "all methods": {"on_each_member's_sign": {"agree": 3, "disagree": 0}, "on_each_pair's_order": {"agree": 0, "disagree": 0, "too_close_to_tell": 3}}, "rev-vdW-DF2 against r²SCAN+rVV10": {"on_each_member's_sign": {"agree": 3, "disagree": 0}, "on_each_pair's_order": {"agree": 0, "disagree": 0, "too_close_to_tell": 3}, "mean_difference": 0.00333, "mean_absolute_difference_as_percent_of_the_mean_size": 5.1, "mean_absolute_difference_in_changes_between_members_as_percent_of_their_mean_size": null}, "RPBE-D3 against r²SCAN+rVV10": {"on_each_member's_sign": {"agree": 3, "disagree": 0}, "on_each_pair's_order": {"agree": 0, "disagree": 0, "too_close_to_tell": 3}, "mean_difference": -0.0167, "mean_absolute_difference_as_percent_of_the_mean_size": 8.5, "mean_absolute_difference_in_changes_between_members_as_percent_of_their_mean_size": null}, "HSE06-D3 against r²SCAN+rVV10": {"on_each_member's_sign": {"agree": 3, "disagree": 0}, "on_each_pair's_order": {"agree": 0, "disagree": 0, "too_close_to_tell": 3}, "mean_difference": -0.123, "mean_absolute_difference_as_percent_of_the_mean_size": 62.7, "mean_absolute_difference_in_changes_between_members_as_percent_of_their_mean_size": null}, "ωB97M-V against r²SCAN+rVV10": {"on_each_member's_sign": {"agree": 3, "disagree": 0}, "on_each_pair's_order": {"agree": 0, "disagree": 0, "too_close_to_tell": 3}, "mean_difference": -0.06, "mean_absolute_difference_as_percent_of_the_mean_size": 30.5, "mean_absolute_difference_in_changes_between_members_as_percent_of_their_mean_size": null}}}]}